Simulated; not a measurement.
{"material": "Pm-3m ThTe(110) on C2/m BiS₂(110)", "family": "metals on semiconductors and insulators", "design": {"substrate": "BiS2", "film": "ThTe", "fit": 1}, "method": "One abrupt interface between two stoichiometric slabs in vacuum, at 0 K, with the film strained to the substrate. Indices are on the axes of each space group's standard setting. Each crystal was relaxed beforehand in r²SCAN+rVV10 in VASP. The learned potential PET-MAD ranked its faces and endings, and with D3 chose the arrangement, and but for magnetic metals and some other magnets set the film's thinning and inner displacements and each slab's far face, which DFT holds as they are. r²SCAN+rVV10 in our DFT code (PAW, 480 eV, dipole correction) relaxed up to 6 Å on each side of the interface, and the same atoms of each slab alone, for up to three pairs of endings. The values are those of the pair with the highest work of separation less the cost of its two cuts, which is the potential's less what the bare slabs gain in DFT. Band edges are those of the unstrained bulk crystals in HSE06, plus any spin–orbit shift, lined up by the atoms' potentials in each slab's middle, and followed to the interface along any field there. The spin–orbit shifts of BiS₂ are HSE06's own, on that build. They're how far the whole zone's edges move, against the mean potential, when the coupling is turned on.", "check_against_measurements": {"summary": "The barriers were compared with published measurements on 249 pairs, whatever face was measured and with a pair's two barriers related by its measured gap, and were 0.45 eV off for electrons and 0.53 for holes (root mean square), with the largest misses on wide gaps. Their differences between two substrates under one metal beat predicting none, though for electrons only narrowly without the gaps of over 5 eV, but those between two metals on one substrate didn't: they were 0.44 eV off against 0.38, though 70% of those measured at 0.2 eV or more had the right sign. The works were compared with those of 62 pairs, mostly from liquid drops on ceramics or glass and then raised by 28% (the median by which the solid metals' calculated surface energies exceed their liquids' measured surface tensions), and were 0.76 J/m² too high on average, most of all on nitrides, SiC and diamond, and their differences were worse than predicting none (1.04 against 0.54 J/m²). The dipole is unchecked. Where two metals' barriers were calculated to differ by 0.65 eV or more, the measured difference was typically a third of that, so a ranking of metals is the calculation's, and may not hold in real contacts. The 25 electron barriers that were calculated at 0.6 eV or less, with 1.5 eV or more for holes, were 0.5 eV too low on average. About a fifth of the library was added after this comparison: most of its magnets, ordered alloys and semimetals, every crystal of over 24 atoms, and those with Pr, Nd or a noble gas. Eleven electron barriers with those metals, seven of them Cr's, were then 0.77 eV off, or 0.43 without Cr on BN, which was 2.2 eV too low. Three more were stopped unfinished.", "properties": {"electron barrier": {"bar": "missed, with an error in a change of substrate of 0.63 eV, against a bar of 0.40 and 1.31 for predicting no change", "least_change_taken_as_resolved": "0.65 eV"}, "hole barrier": {"bar": "missed, with an error in a change of substrate of 0.80 eV, against a bar of 0.40 and 1.71 for predicting no change", "least_change_taken_as_resolved": "0.8 eV"}}, "failed": {"a barrier's change between two metals on one substrate": "an error of 0.44 eV, against a bar of 0.40 and 0.38 for predicting no change", "work of separation": "an error in a change of 1.04 J/m², against a bar of 0.45 and 0.54 for predicting no change"}}, "known_limit": "Against measurements of liquid metals on crystals with a gap, this method's works of separation did worse than predicting no change. They are those of ideal, clean faces, and can be many times the measured ones, above all on diamond, SiC and nitrides. Our DFT code often warns that a k-mesh, which is shifted off Γ, lacks the crystal's symmetry. For 107 bulk crystals with that warning, the HSE06 gaps were within 0.1 eV of VASP's. Its effect on the slabs is untested.", "warnings": ["Nothing tests how far the two crystals would react in time, or whether this interface could be grown. Other faces, endings or oxygen contents can give very different values."], "caution": "Some of these results are doubtful; see the notes after them.", "substrate": {"formula": "BiS2", "space_group": "C2/m", "lattice_lengths_A": [15.838, 4.023, 11.448], "face": "(110)", "cells_in_the_ending": 1, "outer_planes_before_relaxing": "BiS, Bi at 0.4 Å, S at 0.7 Å, S₂ at 1.3 Å", "on_the_relaxed_bare_face": "each element's outermost atom lies at a depth of 0.0 Å for S and 0.3 Å for Bi", "hse06_gap_eV": 1.23, "r2scan_rvv10_gap_without_spin_orbit_coupling_eV": 1.36, "spin_orbit_coupling_included": true, "bare_ionisation_energy_eV": 5.28, "bare_electron_affinity_eV": 4.05}, "film": {"formula": "ThTe", "space_group": "Pm-3m", "lattice_lengths_A": [3.852, 3.852, 3.852], "face": "(110)", "cells_in_the_ending": 1, "outer_planes_before_relaxing": "ThTe, ThTe at 2.7 Å", "on_the_relaxed_bare_face": "each element's outermost atom lies at a depth of 0.0 Å for Te and 0.2 Å for Th", "note": "The lattice lengths are the unstrained crystal's, and the bare levels the strained film's.", "bare_work_function_eV": 2.62}, "fit": "7 cells of ThTe(110) on 2 of BiS₂(110), with [1-12] along [1-12], in 151.3 Å² and 214 atoms; the film is strained by +4.5% and −1.5% in the plane and −1.0% along its normal", "values": {"electron_barrier_eV": null, "hole_barrier_eV": null, "work_of_separation_J_per_m2": 2.31, "shortest_distance_across_A": 2.69, "interface_dipole_eV": null}, "standard_errors": {"electron_barrier_eV": null, "hole_barrier_eV": null, "interface_dipole_eV": null}, "definitions": {"electron_barrier_eV": "The substrate's conduction edge less the Fermi level.", "hole_barrier_eV": "The Fermi level less the substrate's valence edge.", "work_of_separation_J_per_m2": "The energy to part the interface into two relaxed slabs, with the film still strained.", "shortest_distance_across_A": "The shortest distance between an atom of the substrate and one of the film.", "interface_dipole_eV": "How far joining raises the film's levels against the substrate's, from where a common vacuum level puts them.", "standard_errors": "Rough allowances for tied endings, a field in a slab, charge in r²SCAN's bands or a semimetal's gap on the k-mesh. They aren't statistical, and leave out the method's own error."}, "search": ["the learned potential PET-MAD, with D3's dispersion, relaxed 32 placings, and has a work of separation of 1.86 J/m² for this one", "BiS₂ ends, before relaxing and in one cell of its face, in BiS, Bi at 0.4 Å, S at 0.7 Å, S₂ at 1.3 Å", "ThTe ends, before relaxing and in one cell of its face, in ThTe, ThTe at 2.7 Å"], "other_endings": [], "bonding": "shortest distance across 2.69 Å (Th–S, the film's atom first); contacts within 1.17 times their covalent radii and 0.7 Å of both atoms' shortest: Th–S 11.2 per nm² at 2.69–3.09 Å, Te–Bi 0.7 per nm² at 3.25 Å, Th–Bi 1.3 per nm² at 3.26–3.27 Å", "structure": {"cell_A": [[-1.435, 9.256, 0.0], [-16.341, 0.0, 0.0], [0.0, 0.0, 50.4]], "symbols": "Bi S Bi S S S S S S Bi S Bi Bi S Bi S S S S S S Bi S Bi Bi S Bi S S S S S S Bi S Bi Bi S Bi S S S S S S Bi S Bi Bi S Bi S S S S S S Bi S Bi Bi S Bi S S S S S S Bi S Bi Bi S Bi S S S S S S Bi S Bi Bi S Bi S S S S S S Bi S Bi Bi S Bi S S S S S S Bi S Bi Bi S Bi S S S S S S Bi S Bi Bi S Bi S S S S S S Bi S Bi Bi S Bi S S S S S S Bi S Bi Th Te Th Te Th Te Th Te Th Te Th Te Th Te Th Te Th Te Th Te Th Te Th Te Th Te Th Te Th Te Th Te Th Te Th Te Th Te Th Te Th Te Th Te Th Te Th Te Th Te Th Te Th Te Th Te Th Te Th Te Th Te Th Te Th Te Th Te Th Te", "substrate_atoms": 144, "positions_from_the_learned_potential_A": [[-4.85, 8.25, 7.84], [-1.34, 2.93, 7.56], [-8.35, 5.08, 8.1], [-4.58, 1.16, 8.16], [-9.33, 8.55, 8.56], [-4.53, 4.67, 9.09], [-6.33, 3.64, 9.13], [-2.93, 8.96, 9.5], [-6.35, 7.22, 9.65], [-2.66, 2.79, 9.81], [-1.47, 5.24, 10.29], [-6.06, 0.27, 10.39], [-3.97, 7.1, 11.4], [-8.43, 2.04, 11.51], [-7.33, 4.35, 11.75], [-3.58, 0.17, 12.0], [-8.3, 7.68, 12.45], [-3.56, 3.75, 12.68], [-5.35, 2.74, 12.95], [-2.03, 8.15, 13.11], [-5.37, 6.32, 13.63], [-1.56, 2.08, 13.96], [-8.66, 4.47, 14.13], [-6.37, 8.63, 14.32], [-2.98, 6.39, 15.14], [-7.44, 1.3, 15.33], [-6.37, 3.69, 15.5], [-3.99, 8.7, 15.83], [-7.33, 6.87, 16.35], [-2.57, 3.03, 16.51], [-4.36, 2.02, 16.78], [-9.21, 7.43, 16.94], [-4.38, 5.6, 17.46], [-0.57, 1.36, 17.79], [-7.67, 3.74, 17.96], [-5.38, 7.91, 18.16], [-1.99, 5.67, 18.97], [-6.45, 0.58, 19.16], [-5.38, 2.97, 19.34], [-3.0, 7.98, 19.66], [-6.34, 6.15, 20.18], [-1.58, 2.31, 20.34], [-3.37, 1.3, 20.61], [-8.22, 6.71, 20.77], [-3.39, 4.88, 21.29], [-7.75, 0.64, 21.62], [-6.68, 3.02, 21.79], [-4.39, 7.19, 21.99], [-1.0, 4.95, 22.8], [-6.89, 9.12, 23.0], [-4.39, 2.25, 23.17], [-2.01, 7.26, 23.5], [-5.35, 5.43, 24.01], [-0.59, 1.59, 24.18], [-2.35, 0.61, 24.64], [-7.25, 5.87, 24.68], [-2.44, 4.07, 25.26], [-8.17, 9.12, 25.32], [-5.69, 2.25, 25.72], [-3.57, 6.35, 25.86], [-8.09, 4.36, 26.93], [-5.73, 8.46, 26.68], [-3.37, 1.66, 26.94], [-17.28, 6.49, 27.33], [-5.2, 5.07, 27.63], [-8.02, 0.77, 28.99], [-3.25, 7.72, 29.76], [-6.77, 4.21, 30.41], [-16.55, 3.06, 28.78], [-6.12, 7.1, 28.91], [-4.39, 1.01, 29.78], [-1.92, 4.95, 29.34], [-13.02, 8.25, 7.84], [-9.51, 2.93, 7.56], [-16.52, 5.08, 8.1], [-12.75, 1.16, 8.16], [-17.5, 8.55, 8.56], [-12.7, 4.67, 9.09], [-14.5, 3.64, 9.13], [-11.1, 8.96, 9.5], [-14.53, 7.22, 9.65], [-10.83, 2.79, 9.81], [-9.64, 5.24, 10.29], [-14.23, 0.27, 10.39], [-12.14, 7.1, 11.4], [-16.6, 2.04, 11.51], [-15.5, 4.35, 11.75], [-11.75, 0.17, 12.0], [-16.47, 7.68, 12.45], [-11.73, 3.75, 12.68], [-13.52, 2.74, 12.95], [-10.2, 8.15, 13.11], [-13.54, 6.32, 13.63], [-9.73, 2.08, 13.96], [-16.83, 4.47, 14.13], [-14.55, 8.63, 14.32], [-11.15, 6.39, 15.14], [-15.61, 1.3, 15.33], [-14.54, 3.69, 15.5], [-12.16, 8.7, 15.83], [-15.5, 6.87, 16.35], [-10.74, 3.03, 16.51], [-12.53, 2.02, 16.78], [-17.38, 7.43, 16.94], [-12.55, 5.6, 17.46], [-8.74, 1.36, 17.79], [-15.84, 3.74, 17.96], [-13.55, 7.91, 18.16], [-10.16, 5.67, 18.97], [-14.62, 0.58, 19.16], [-13.55, 2.97, 19.34], [-11.17, 7.98, 19.66], [-14.51, 6.15, 20.18], [-9.75, 2.31, 20.34], [-11.54, 1.3, 20.61], [-16.39, 6.71, 20.77], [-11.56, 4.88, 21.29], [-15.92, 0.64, 21.62], [-14.85, 3.02, 21.79], [-12.56, 7.19, 21.99], [-9.17, 4.95, 22.8], [-15.06, 9.12, 23.0], [-12.56, 2.25, 23.17], [-10.18, 7.26, 23.5], [-13.52, 5.43, 24.01], [-8.76, 1.59, 24.18], [-10.53, 0.65, 24.74], [-15.4, 6.15, 24.42], [-10.44, 4.29, 25.46], [-16.38, 9.12, 25.46], [-13.85, 2.25, 25.65], [-11.83, 6.52, 25.87], [-16.06, 4.33, 26.32], [-14.05, 8.46, 26.94], [-11.68, 1.65, 27.1], [-8.59, 6.77, 27.8], [-13.59, 4.85, 27.37], [-1.25, 0.37, 29.07], [-11.36, 9.2, 29.37], [-13.96, 5.75, 29.21], [-10.1, 3.79, 29.08], [-16.27, 8.87, 28.63], [-13.47, 1.98, 29.54], [-11.06, 6.33, 28.99], [-12.68, 1.3, 42.53], [-14.77, 7.26, 42.84], [-16.14, 8.58, 40.09], [-12.74, 9.23, 40.02], [-12.68, 1.3, 37.38], [-14.77, 7.25, 37.38], [-16.09, 8.58, 34.77], [-12.77, 9.18, 34.74], [-12.71, 1.22, 32.03], [-14.74, 7.2, 32.06], [-5.88, 2.62, 42.53], [-7.97, 8.58, 42.84], [-7.9, 0.64, 40.09], [-4.51, 1.3, 40.02], [-5.88, 2.62, 37.38], [-7.97, 8.57, 37.38], [-7.95, 0.49, 34.71], [-4.66, 1.2, 34.29], [-6.57, 1.68, 31.13], [-8.26, 7.91, 31.98], [-11.37, 7.91, 42.53], [-12.03, 4.61, 42.84], [-13.39, 5.93, 40.09], [-10.0, 6.59, 40.02], [-11.37, 7.91, 37.38], [-12.02, 4.6, 37.38], [-13.44, 5.9, 34.75], [-10.12, 6.52, 34.72], [-11.51, 7.88, 32.0], [-12.18, 4.5, 32.2], [-4.57, 9.24, 42.53], [-5.23, 5.93, 42.84], [-6.6, 7.25, 40.09], [-3.2, 7.91, 40.02], [-4.57, 9.23, 37.38], [-5.22, 5.93, 37.38], [-6.64, 7.2, 34.73], [-3.07, 8.12, 34.74], [-2.63, 0.23, 31.69], [-4.85, 6.39, 32.22], [-8.63, 5.27, 42.53], [-9.28, 1.97, 42.84], [-10.65, 3.29, 40.09], [-7.26, 3.94, 40.02], [-8.62, 5.27, 37.38], [-9.28, 1.96, 37.38], [-10.68, 3.27, 34.8], [-7.29, 3.97, 34.56], [-9.15, 4.86, 31.34], [-9.52, 1.81, 32.24], [-1.83, 6.59, 42.53], [-2.48, 3.29, 42.84], [-3.85, 4.61, 40.09], [-16.8, 5.27, 40.02], [-1.82, 6.59, 37.38], [-2.48, 3.28, 37.38], [-3.91, 4.54, 34.69], [-16.77, 5.33, 34.77], [-1.62, 6.72, 32.11], [-2.26, 3.41, 32.14], [-15.43, 3.95, 42.53], [-16.08, 0.64, 42.84], [-1.11, 1.96, 40.09], [-14.05, 2.62, 40.02], [-15.42, 3.94, 37.38], [-16.08, 0.64, 37.38], [-0.94, 2.09, 34.75], [-14.02, 2.62, 34.72], [-15.15, 3.9, 30.92], [-15.91, 0.73, 32.15]], "relaxed_positions_A": [[-4.85, 8.25, 7.84], [-1.34, 2.93, 7.56], [-8.35, 5.08, 8.1], [-4.58, 1.16, 8.16], [-9.33, 8.55, 8.56], [-4.53, 4.67, 9.09], [-6.33, 3.64, 9.13], [-2.93, 8.96, 9.5], [-6.35, 7.22, 9.65], [-2.66, 2.79, 9.81], [-1.47, 5.24, 10.29], [-6.06, 0.27, 10.39], [-3.97, 7.1, 11.4], [-8.43, 2.04, 11.51], [-7.33, 4.35, 11.75], [-3.58, 0.17, 12.0], [-8.3, 7.68, 12.45], [-3.56, 3.75, 12.68], [-5.35, 2.74, 12.95], [-2.03, 8.15, 13.11], [-5.37, 6.32, 13.63], [-1.56, 2.08, 13.96], [-8.66, 4.47, 14.13], [-6.37, 8.63, 14.32], [-2.98, 6.39, 15.14], [-7.44, 1.3, 15.33], [-6.37, 3.69, 15.5], [-3.99, 8.7, 15.83], [-7.33, 6.87, 16.35], [-2.57, 3.03, 16.51], [-4.36, 2.02, 16.78], [-9.21, 7.43, 16.94], [-4.38, 5.6, 17.46], [-0.57, 1.36, 17.79], [-7.67, 3.74, 17.96], [-5.38, 7.91, 18.16], [-1.99, 5.67, 18.97], [-6.45, 0.58, 19.16], [-5.38, 2.97, 19.34], [-3.0, 7.98, 19.66], [-6.34, 6.15, 20.18], [-1.58, 2.31, 20.34], [-3.37, 1.3, 20.61], [-8.22, 6.71, 20.77], [-3.39, 4.88, 21.29], [-7.75, 0.64, 21.62], [-6.68, 3.02, 21.79], [-4.39, 7.19, 21.99], [-1.0, 4.95, 22.8], [-6.89, 9.12, 23.0], [-4.39, 2.25, 23.17], [-2.01, 7.26, 23.5], [-5.35, 5.43, 24.01], [-0.59, 1.59, 24.18], [-2.36, 0.62, 24.63], [-7.26, 5.83, 24.69], [-2.41, 4.08, 25.21], [-8.24, 9.14, 25.36], [-5.66, 2.25, 25.66], [-3.57, 6.31, 25.91], [-8.16, 4.03, 27.39], [-5.73, 8.38, 26.63], [-3.47, 1.54, 27.07], [-17.21, 6.47, 27.38], [-5.11, 5.07, 27.68], [-8.56, 1.47, 27.32], [-3.3, 7.68, 29.72], [-6.98, 3.51, 30.0], [-16.55, 3.01, 28.82], [-6.09, 7.14, 28.96], [-4.77, 0.8, 29.72], [-1.96, 4.89, 29.31], [-13.02, 8.25, 7.84], [-9.51, 2.93, 7.56], [-16.52, 5.08, 8.1], [-12.75, 1.16, 8.16], [-17.5, 8.55, 8.56], [-12.7, 4.67, 9.09], [-14.5, 3.64, 9.13], [-11.1, 8.96, 9.5], [-14.53, 7.22, 9.65], [-10.83, 2.79, 9.81], [-9.64, 5.24, 10.29], [-14.23, 0.27, 10.39], [-12.14, 7.1, 11.4], [-16.6, 2.04, 11.51], [-15.5, 4.35, 11.75], [-11.75, 0.17, 12.0], [-16.47, 7.68, 12.45], [-11.73, 3.75, 12.68], [-13.52, 2.74, 12.95], [-10.2, 8.15, 13.11], [-13.54, 6.32, 13.63], [-9.73, 2.08, 13.96], [-16.83, 4.47, 14.13], [-14.55, 8.63, 14.32], [-11.15, 6.39, 15.14], [-15.61, 1.3, 15.33], [-14.54, 3.69, 15.5], [-12.16, 8.7, 15.83], [-15.5, 6.87, 16.35], [-10.74, 3.03, 16.51], [-12.53, 2.02, 16.78], [-17.38, 7.43, 16.94], [-12.55, 5.6, 17.46], [-8.74, 1.36, 17.79], [-15.84, 3.74, 17.96], [-13.55, 7.91, 18.16], [-10.16, 5.67, 18.97], [-14.62, 0.58, 19.16], [-13.55, 2.97, 19.34], [-11.17, 7.98, 19.66], [-14.51, 6.15, 20.18], [-9.75, 2.31, 20.34], [-11.54, 1.3, 20.61], [-16.39, 6.71, 20.77], [-11.56, 4.88, 21.29], [-15.92, 0.64, 21.62], [-14.85, 3.02, 21.79], [-12.56, 7.19, 21.99], [-9.17, 4.95, 22.8], [-15.06, 9.12, 23.0], [-12.56, 2.25, 23.17], [-10.18, 7.26, 23.5], [-13.52, 5.43, 24.01], [-8.76, 1.59, 24.18], [-10.56, 0.65, 24.62], [-15.4, 6.14, 24.45], [-10.43, 4.25, 25.55], [-16.38, 9.14, 25.55], [-13.83, 2.27, 25.6], [-11.85, 6.4, 26.01], [-16.11, 4.3, 26.36], [-14.07, 8.51, 26.97], [-11.59, 1.72, 27.03], [-8.76, 7.64, 28.23], [-13.58, 4.78, 27.44], [-1.37, 0.36, 29.12], [-11.99, 9.2, 29.85], [-13.96, 5.74, 29.25], [-10.12, 4.04, 29.2], [-16.14, 8.97, 28.69], [-13.47, 2.03, 29.51], [-11.06, 6.53, 29.13], [-12.6, 1.13, 42.6], [-14.69, 7.08, 42.9], [-16.06, 8.4, 40.16], [-12.66, 9.06, 40.09], [-12.6, 1.13, 37.45], [-14.68, 7.08, 37.45], [-16.04, 8.42, 34.75], [-12.7, 9.03, 34.81], [-12.43, 1.0, 31.85], [-14.71, 7.04, 32.13], [-5.8, 2.45, 42.6], [-7.89, 8.41, 42.9], [-7.82, 0.47, 40.16], [-4.43, 1.12, 40.09], [-5.8, 2.45, 37.45], [-7.89, 8.4, 37.45], [-7.8, 0.39, 34.78], [-4.39, 1.09, 34.7], [-7.61, 0.81, 29.79], [-8.18, 7.96, 32.08], [-11.29, 7.74, 42.6], [-11.95, 4.44, 42.9], [-13.31, 5.76, 40.16], [-9.92, 6.41, 40.09], [-11.29, 7.74, 37.45], [-11.94, 4.43, 37.45], [-13.35, 5.71, 34.78], [-9.96, 6.36, 34.83], [-11.4, 7.64, 32.2], [-11.99, 4.34, 32.2], [-4.49, 9.06, 42.6], [-5.15, 5.76, 42.9], [-6.51, 7.08, 40.16], [-3.12, 7.74, 40.09], [-4.49, 9.06, 37.45], [-5.14, 5.75, 37.45], [-6.5, 7.06, 34.75], [-3.07, 7.81, 34.78], [-2.84, 0.12, 31.68], [-4.95, 6.07, 32.11], [-8.55, 5.09, 42.6], [-9.2, 1.79, 42.9], [-10.57, 3.11, 40.16], [-7.18, 3.77, 40.09], [-8.54, 5.09, 37.45], [-9.2, 1.79, 37.45], [-10.58, 3.1, 34.81], [-7.2, 3.81, 34.71], [-8.79, 4.71, 31.64], [-9.31, 1.65, 32.34], [-1.75, 6.42, 42.6], [-2.4, 3.12, 42.9], [-3.77, 4.43, 40.16], [-16.72, 5.09, 40.09], [-1.74, 6.41, 37.45], [-2.4, 3.11, 37.45], [-3.73, 4.5, 34.67], [-16.74, 5.14, 34.8], [-1.7, 6.54, 32.11], [-2.22, 3.25, 32.1], [-15.35, 3.77, 42.6], [-16.0, 0.47, 42.9], [-1.03, 1.79, 40.16], [-13.97, 2.45, 40.09], [-15.34, 3.77, 37.45], [-15.99, 0.46, 37.45], [-0.99, 1.83, 34.74], [-13.94, 2.43, 34.75], [-15.17, 3.84, 30.98], [-15.91, 0.53, 32.16]], "largest_force_eV_per_A": 0.131}, "notes_on_the_results": {"warnings": ["The joined cell has rearranged, moving an atom of S in BiS₂ by 2.5 Å and an atom of Th in ThTe by 3.3 Å, and another search could end elsewhere.", "The crystals have begun to react or mix, and the values include that. These atoms have lost at least half of their shortest bonds to their own crystal, and are bonded to the other: 3 S of BiS₂ (from S to Th) and 1 Th of ThTe (from Te to S).", "The comparison with measurements had no search of the whole zone, and took every spin–orbit shift from r²SCAN, so it doesn't test how the edges of BiS₂ are found here."], "why_null": "Values of electron_barrier_eV, hole_barrier_eV and interface_dipole_eV that aren't known to be sound are left out."}, "run_times": ["structure search with the learned potential PET-MAD and D3 (214 atoms): 457 s on 16 vCPUs (Intel Xeon).", "r²SCAN+rVV10 potentials and edges of a bulk crystal in our DFT code (12 atoms): 11 s on 16 vCPUs (Intel Xeon).", "HSE06 band edges of a bulk crystal in our DFT code (12 atoms): 14 s on 16 vCPUs (AMD EPYC).", "r²SCAN+rVV10 relaxation of a slab in our DFT code, 3 runs (70 to 214 atoms): 63 to 3,834 s each on 16 vCPUs (AMD EPYC).", "r²SCAN+rVV10 single point of a slab in our DFT code (214 atoms): 265 s on 60 vCPUs (AMD EPYC).", "r²SCAN+rVV10 single point of a slab in our DFT code, 2 runs (70 to 144 atoms): 44 to 144 s each on 16 vCPUs (AMD EPYC).", "HSE06 band edges of BiS₂, at listed points and over the zone, in our DFT code (12 atoms): 21 s on 16 vCPUs (AMD EPYC).", "HSE06 band edges of BiS₂ over the zone, without and with spin–orbit coupling, each started from r²SCAN, in our DFT code (12 atoms): 259 s on 16 vCPUs (Intel Xeon)."]}